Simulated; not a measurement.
{"material": "amorphous Si₈₆Al₇Y₇ oxynitride with 14% N", "family": "silicate, aluminate and oxynitride glasses", "design": {"Al": 7, "Mg": 0, "Sr": 0, "La": 0, "Y": 7, "Sc": 0, "Ta": 0, "Ti": 0, "nitrogen": 14}, "nominal_atomic_percent": {"Si": 30.67, "Al": 2.5, "Y": 2.5, "O": 55.33, "N": 9.01}, "method": "One small cell of this glass, which a learned potential quenched from the melt. r²SCAN in the DFT code relaxed the atoms without spin, in a cell whose volume the potential had set, and HSE06 was run on the result. A gap lies between a cell's highest filled and lowest empty levels at Γ, so tail and defect states count. The formation energy is from the elements' crystals and O₂ and N₂ molecules, with no correction. The quench is many orders of magnitude faster than any real melt's, and the glass has no hydrogen or pores, so a deposited film may be denser or lighter. This composition may crystallise, unmix or lose nitrogen when it is really melted.", "check_against_measurements": "None of these values has been checked against measurements.", "atoms_in_the_cell": {"Al": 2, "N": 8, "O": 44, "Si": 25, "Y": 2}, "shows_crystalline_order": false, "formation_energy_ev_per_atom": -2.621, "r2scan_gap_ev": 3.763, "hse06_gap_ev": 4.631, "relaxation": {"converged": true, "steps": 6, "energy_change_ev": -0.088, "largest_force_left_ev_per_angstrom": 0.039}, "structure_from_the_learned_potential": {"cubic_cell_side_angstrom": 10.402, "positions_angstrom": {"Al": [[4.432, 5.89, 7.863], [2.254, 0.115, 5.102]], "N": [[2.481, 1.558, 0.942], [7.335, 2.733, 2.239], [5.432, 5.386, 6.348], [3.355, 9.399, 10.339], [2.477, 0.129, 3.344], [8.941, 7.555, 1.397], [2.874, 6.16, 6.408], [4.572, 2.217, 3.026]], "O": [[9.292, 1.036, 3.202], [3.696, 4.392, 4.449], [10.381, 2.773, 1.682], [6.67, 8.071, 7.158], [3.391, 1.034, 6.146], [5.859, 3.261, 0.14], [4.22, 7.223, 8.949], [5.038, 2.155, 8.238], [9.312, 3.683, 3.9], [1.069, 5.397, 8.193], [0.996, 0.973, 6.303], [1.536, 4.054, 10.375], [9.29, 6.345, 3.975], [6.652, 2.685, 6.255], [6.097, 9.566, 10.005], [2.306, 1.221, 8.643], [8.751, 10.376, 5.705], [4.197, 4.541, 8.894], [2.508, 3.784, 2.333], [8.131, 4.852, 5.942], [8.721, 8.984, 3.469], [6.743, 4.224, 8.27], [8.418, 9.336, 8.72], [5.236, 4.628, 2.247], [0.76, 10.097, 10.116], [5.091, 8.327, 1.935], [5.905, 0.125, 6.606], [7.809, 6.868, 9.3], [8.246, 0.334, 0.56], [4.184, 8.475, 6.511], [7.548, 5.203, 0.94], [7.329, 1.173, 8.522], [9.35, 7.661, 7.138], [4.385, 6.809, 4.071], [1.923, 6.801, 10.259], [2.139, 3.376, 6.922], [5.039, 0.436, 1.641], [6.861, 0.552, 3.697], [5.874, 8.809, 4.623], [9.909, 5.6, 10.25], [2.038, 8.313, 8.109], [1.707, 8.84, 5.675], [6.922, 6.961, 3.205], [0.398, 4.995, 5.658]], "Si": [[8.353, 0.039, 4.179], [9.077, 2.617, 2.704], [6.238, 1.507, 7.334], [1.032, 5.481, 9.798], [8.479, 7.385, 3.004], [9.366, 4.988, 4.882], [8.54, 6.35, 0.28], [4.193, 5.688, 5.241], [2.227, 0.39, 10.069], [4.01, 3.806, 2.982], [2.667, 7.938, 6.624], [7.484, 10.37, 9.613], [1.571, 3.025, 1.22], [5.428, 3.538, 9.024], [8.042, 7.847, 8.031], [4.919, 9.43, 0.72], [5.534, 7.755, 3.419], [6.748, 4.312, 6.616], [6.534, 4.047, 1.395], [5.696, 8.99, 6.228], [6.102, 1.539, 2.68], [2.879, 7.918, 9.504], [3.409, 1.055, 2.378], [2.274, 1.741, 7.08], [1.576, 4.904, 6.76]], "Y": [[9.861, 9.717, 1.409], [10.226, 9.62, 7.123]]}}, "structure_relaxed_by_dft": {"cubic_cell_side_angstrom": 10.402, "positions_angstrom": {"Al": [[4.416, 5.877, 7.866], [2.259, 0.142, 5.083]], "N": [[2.497, 1.578, 0.916], [7.335, 2.724, 2.23], [5.416, 5.363, 6.353], [3.366, 9.397, 10.333], [2.437, 0.138, 3.32], [8.936, 7.554, 1.396], [2.878, 6.154, 6.409], [4.562, 2.209, 3.032]], "O": [[9.299, 1.052, 3.217], [3.717, 4.381, 4.456], [10.397, 2.79, 1.698], [6.672, 8.042, 7.168], [3.392, 1.091, 6.091], [5.85, 3.269, 0.144], [4.229, 7.205, 8.968], [5.041, 2.155, 8.255], [9.286, 3.709, 3.882], [1.065, 5.413, 8.187], [0.998, 0.967, 6.297], [1.55, 4.067, 10.375], [9.279, 6.352, 3.984], [6.662, 2.668, 6.274], [6.121, 9.568, 10.045], [2.316, 1.191, 8.608], [8.708, 10.379, 5.683], [4.169, 4.532, 8.901], [2.521, 3.786, 2.333], [8.119, 4.853, 5.943], [8.748, 8.992, 3.464], [6.726, 4.226, 8.274], [8.427, 9.311, 8.737], [5.253, 4.63, 2.26], [0.784, 10.093, 10.111], [5.103, 8.344, 1.954], [5.891, 0.107, 6.644], [7.807, 6.845, 9.296], [8.291, 0.341, 0.548], [4.175, 8.464, 6.52], [7.563, 5.202, 0.959], [7.329, 1.163, 8.54], [9.337, 7.651, 7.123], [4.379, 6.821, 4.07], [1.911, 6.818, 10.259], [2.128, 3.376, 6.918], [5.017, 0.449, 1.624], [6.85, 0.524, 3.659], [5.878, 8.804, 4.653], [9.91, 5.601, 10.245], [2.04, 8.298, 8.108], [1.709, 8.865, 5.686], [6.922, 6.982, 3.227], [0.389, 4.982, 5.659]], "Si": [[8.343, 0.04, 4.153], [9.084, 2.62, 2.703], [6.233, 1.499, 7.354], [1.038, 5.491, 9.798], [8.477, 7.395, 3.007], [9.355, 4.997, 4.886], [8.544, 6.345, 0.277], [4.197, 5.692, 5.235], [2.241, 0.398, 10.053], [4.021, 3.807, 2.982], [2.654, 7.941, 6.619], [7.504, 10.36, 9.622], [1.584, 3.039, 1.216], [5.411, 3.547, 9.025], [8.048, 7.834, 8.033], [4.924, 9.433, 0.733], [5.535, 7.77, 3.436], [6.748, 4.299, 6.627], [6.537, 4.045, 1.391], [5.692, 8.969, 6.259], [6.093, 1.536, 2.661], [2.89, 7.913, 9.5], [3.384, 1.058, 2.373], [2.273, 1.736, 7.055], [1.572, 4.896, 6.76]], "Y": [[9.902, 9.703, 1.404], [10.199, 9.635, 7.094]]}}, "run_times": ["a learned potential's quench at 7 K/ps in LAMMPS, 4 melts to a run, 4 runs (398 to 401 atoms): 3,065 to 5,656 s each on 4 vCPUs (AMD EPYC, Intel Xeon).", "a learned potential's quench of 6 small cells in LAMMPS (81 atoms): 298 s on 4 vCPUs (AMD EPYC).", "r²SCAN relaxation, 6 runs (76 to 84 atoms): 18 to 97 s each on 16 vCPUs (AMD EPYC, Intel Xeon).", "r²SCAN single point, 6 runs (76 to 84 atoms): 6 to 13 s each on 16 vCPUs (AMD EPYC, Intel Xeon).", "HSE06 single point, 6 runs (76 to 84 atoms): 11 to 29 s each on 16 vCPUs (AMD EPYC, Intel Xeon)."]}